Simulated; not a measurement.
{"material": "R3m MoS₂(0001) on Pnma CaSc₂O₄(100)", "family": "junctions of semiconductors and insulators", "design": {"substrate": "CaSc2O4", "film": "MoS2 R3m", "fit": 1}, "method": "One abrupt interface between two stoichiometric slabs in vacuum, at 0 K, with the film strained to the substrate. Indices are on the axes of each space group's standard setting. Each crystal was relaxed beforehand in r²SCAN+rVV10 in VASP. The learned potential PET-MAD ranked its faces and endings, and with D3 chose the arrangement, and but for magnetic metals and some other magnets set the film's thinning and inner displacements and each slab's far face, which DFT holds as they are. r²SCAN+rVV10 in our DFT code (PAW, 480 eV, dipole correction) relaxed up to 6 Å on each side of the interface, and the same atoms of each slab alone, for up to three pairs of endings. The values are those of the pair with the highest work of separation less the cost of its two cuts, which is the potential's less what the bare slabs gain in DFT. Band edges are those of the unstrained bulk crystals in HSE06, plus any spin–orbit shift from r²SCAN in VASP, lined up by the atoms' potentials in each slab's middle, and followed to the interface along any field there.", "check_against_measurements": {"summary": "The valence offsets were compared with published measurements on 103 pairs, whatever face was measured, and the conduction offsets on 40, many of them derived from measured gaps. They were 0.91 and 0.93 eV off (root mean square). Half of the valence offsets were within 0.38 eV, but 19 missed by over 1 eV, and the worst by 3.9 eV. Sorted afterwards, those with a face that is said to be made neutral by a partly filled plane, or with a warning of a field, did no better than predicting no change, and those with a gap of over 6 eV were about 1.2 eV off. The work and the dipole are unchecked. About a fifth of the library was added after this comparison: most of its magnets, ordered alloys and semimetals, every crystal of over 24 atoms, and those with Pr, Nd or a noble gas.", "properties": {"valence offset": {"bar": "missed, with a mean error in a change of 0.92 eV, against a bar of 0.35 and 1.76 for predicting no change", "least_change_taken_as_resolved": "0.95 eV"}, "conduction offset": {"bar": "missed, with a mean error in a change of 0.70 eV, against a bar of 0.35 and 1.42 for predicting no change", "least_change_taken_as_resolved": "0.95 eV"}}}, "known_limit": "Our DFT code often warns that a k-mesh, which is shifted off Γ, lacks the crystal's symmetry. For 107 bulk crystals with that warning, the HSE06 gaps were within 0.1 eV of VASP's. Its effect on the slabs is untested.", "warnings": ["Only those faces of CaSc₂O₄ that have small cells were tried, so it may have one of lower energy.", "Nothing tests how far the two crystals would react in time, or whether this interface could be grown. Other faces, endings or oxygen contents can give very different values."], "caution": "Some of these results are doubtful; see the notes after them.", "substrate": {"formula": "CaSc2O4", "space_group": "Pnma", "lattice_lengths_A": [9.422, 3.139, 11.103], "face": "(100)", "cells_in_the_ending": 1, "outer_planes_before_relaxing": "Ca, O at 0.3 Å, O at 1.1 Å, Sc₂O at 1.6 Å (the cut goes through a plane of Ca₂, and leaves it partly filled, with Ca)", "on_the_relaxed_bare_face": "each element's outermost atom lies at a depth of 0.0 Å for Ca, 0.1 Å for O and 1.3 Å for Sc", "hse06_gap_eV": 5.2, "r2scan_rvv10_gap_without_spin_orbit_coupling_eV": 3.99, "spin_orbit_coupling_included": false, "bare_ionisation_energy_eV": 5.53, "bare_electron_affinity_eV": 0.33}, "film": {"formula": "MoS2", "space_group": "R3m", "lattice_lengths_A": [3.178, 3.178, 18.608], "face": "(0001)", "cells_in_the_ending": 1, "outer_planes_before_relaxing": "S, Mo at 1.6 Å", "on_the_relaxed_bare_face": "each element's outermost atom lies at a depth of 0.0 Å for S and 1.6 Å for Mo", "note": "The lattice lengths are the unstrained crystal's, and the bare levels the strained film's.", "hse06_gap_eV": 1.41, "r2scan_rvv10_gap_without_spin_orbit_coupling_eV": 1.02, "spin_orbit_coupling_included": true, "bare_ionisation_energy_eV": 5.73, "bare_electron_affinity_eV": 4.32}, "fit": "4 cells of MoS₂(0001) on 1 of CaSc₂O₄(100), with [1-210] along [010], in 34.9 Å² and 104 atoms; the film is strained by +0.9% and −1.2% in the plane and +0.5% along its normal", "values": {"valence_offset_eV": 0.21, "conduction_offset_eV": -3.58, "work_of_separation_J_per_m2": 0.45, "shortest_distance_across_A": 3.0, "interface_dipole_eV": 0.4, "alignment": "straddling (type I), with the lower conduction edge in MoS₂ and the higher valence edge in MoS₂"}, "standard_errors": {}, "definitions": {"valence_offset_eV": "The film's valence edge less the substrate's.", "conduction_offset_eV": "The film's conduction edge less the substrate's.", "work_of_separation_J_per_m2": "The energy to part the interface into two relaxed slabs, with the film still strained.", "shortest_distance_across_A": "The shortest distance between an atom of the substrate and one of the film.", "interface_dipole_eV": "How far joining raises the film's levels against the substrate's, from where a common vacuum level puts them."}, "search": ["the learned potential PET-MAD, with D3's dispersion, relaxed 32 placings, and has a work of separation of 0.72 J/m² for this one", "CaSc₂O₄ ends, before relaxing and in one cell of its face, in Ca, O at 0.3 Å, O at 1.1 Å, Sc₂O at 1.6 Å (the cut goes through a plane of Ca₂, and leaves it partly filled, with Ca)", "MoS₂ ends, before relaxing and in one cell of its face, in S, Mo at 1.6 Å"], "other_endings": [], "bonding": "shortest distance across 3.00 Å (S–Ca, the film's atom first); contacts within 1.17 times their covalent radii and 0.7 Å of both atoms' shortest: S–Ca 5.7 per nm² at 3.00–3.01 Å", "structure": {"cell_A": [[3.139, 0.0, 0.0], [0.0, 11.103, 0.0], [0.0, 0.0, 56.0]], "symbols": "Ca O O Sc O Sc O O Sc Sc O O O Ca Ca O O Sc O Sc O O Sc Sc O O O Ca Ca O O Sc O Sc O O Sc Sc O O O Ca Ca O O O Sc Sc O O Sc Sc O O O Ca S Mo S S Mo S S Mo S S Mo S S Mo S S Mo S S Mo S S Mo S S Mo S S Mo S S Mo S S Mo S S Mo S S Mo S S Mo S S Mo S", "substrate_atoms": 56, "positions_from_the_learned_potential_A": [[2.36, 9.28, 6.89], [0.79, 7.64, 7.03], [0.79, 10.88, 7.6], [2.35, 1.17, 8.3], [2.36, 4.76, 8.2], [2.35, 6.74, 8.19], [0.78, 2.29, 8.77], [2.36, 8.76, 9.16], [0.79, 4.31, 9.4], [0.79, 9.88, 9.74], [0.79, 6.43, 9.65], [2.36, 0.26, 10.07], [2.35, 3.62, 10.87], [0.78, 1.82, 11.24], [2.36, 7.18, 11.27], [0.78, 9.2, 11.66], [0.78, 5.81, 12.43], [2.35, 4.36, 12.85], [2.35, 0.84, 12.85], [2.35, 9.86, 12.94], [0.78, 3.15, 13.41], [2.35, 7.95, 13.8], [0.78, 1.25, 14.27], [0.78, 6.74, 14.36], [0.78, 10.26, 14.36], [2.35, 5.29, 14.78], [2.35, 1.92, 15.57], [0.78, 3.85, 15.91], [2.35, 9.4, 16.01], [0.78, 7.47, 16.35], [0.78, 10.84, 17.14], [2.35, 1.19, 17.56], [2.35, 4.71, 17.56], [2.35, 6.8, 17.65], [0.78, 2.4, 18.12], [2.35, 8.7, 18.51], [0.78, 4.31, 18.98], [0.78, 9.91, 19.07], [0.78, 6.4, 19.07], [2.35, 0.26, 19.49], [2.35, 3.66, 20.24], [0.78, 1.64, 20.65], [2.35, 7.36, 20.71], [0.78, 9.17, 21.05], [0.78, 5.84, 21.85], [2.35, 0.85, 22.23], [2.35, 4.34, 22.2], [2.36, 9.86, 22.55], [0.78, 3.19, 22.72], [2.35, 7.85, 23.2], [0.79, 1.2, 23.69], [0.78, 6.7, 23.66], [0.78, 10.32, 23.74], [2.35, 5.28, 24.23], [2.35, 2.07, 24.8], [0.78, 3.72, 25.09], [2.34, 4.32, 49.11], [2.34, 6.17, 47.55], [2.34, 4.32, 46.0], [0.77, 3.39, 42.96], [0.77, 5.23, 41.4], [0.77, 3.39, 39.85], [0.77, 5.24, 36.73], [2.34, 4.31, 35.17], [0.77, 5.24, 33.61], [2.34, 4.32, 30.61], [2.34, 6.17, 29.02], [2.34, 4.3, 27.53], [0.77, 7.1, 49.11], [0.77, 8.94, 47.55], [0.77, 7.1, 46.0], [2.34, 6.16, 42.96], [2.34, 8.01, 41.4], [2.34, 6.16, 39.85], [2.34, 8.01, 36.73], [0.77, 7.08, 35.17], [2.34, 8.01, 33.61], [0.77, 7.08, 30.57], [0.77, 8.92, 29.01], [0.77, 7.08, 27.44], [2.34, 9.87, 49.11], [2.34, 0.62, 47.55], [2.34, 9.87, 46.0], [0.77, 8.94, 42.96], [0.77, 10.78, 41.4], [0.77, 8.94, 39.85], [0.77, 10.79, 36.73], [2.34, 9.86, 35.17], [0.77, 10.79, 33.61], [2.34, 9.83, 30.58], [2.34, 0.58, 29.05], [2.34, 9.87, 27.46], [0.77, 1.55, 49.11], [0.77, 3.39, 47.55], [0.77, 1.55, 46.0], [2.34, 0.61, 42.96], [2.34, 2.46, 41.4], [2.34, 0.61, 39.85], [2.34, 2.46, 36.73], [0.77, 1.53, 35.17], [2.34, 2.46, 33.61], [0.77, 1.52, 30.62], [0.77, 3.35, 29.07], [0.77, 1.51, 27.5]], "relaxed_positions_A": [[2.36, 9.28, 6.89], [0.79, 7.64, 7.03], [0.79, 10.88, 7.6], [2.35, 1.17, 8.3], [2.36, 4.76, 8.2], [2.35, 6.74, 8.19], [0.78, 2.29, 8.77], [2.36, 8.76, 9.16], [0.79, 4.31, 9.4], [0.79, 9.88, 9.74], [0.79, 6.43, 9.65], [2.36, 0.26, 10.07], [2.35, 3.62, 10.87], [0.78, 1.82, 11.24], [2.36, 7.18, 11.27], [0.78, 9.2, 11.66], [0.78, 5.81, 12.43], [2.35, 4.36, 12.85], [2.35, 0.84, 12.85], [2.35, 9.86, 12.94], [0.78, 3.15, 13.41], [2.35, 7.95, 13.8], [0.78, 1.25, 14.27], [0.78, 6.74, 14.36], [0.78, 10.26, 14.36], [2.35, 5.29, 14.78], [2.35, 1.92, 15.57], [0.78, 3.85, 15.91], [2.35, 9.4, 16.01], [0.78, 7.47, 16.35], [0.78, 10.84, 17.14], [2.35, 1.19, 17.56], [2.35, 4.71, 17.56], [2.35, 6.8, 17.65], [0.78, 2.4, 18.12], [2.35, 8.7, 18.51], [0.78, 4.31, 18.98], [0.78, 9.91, 19.07], [0.78, 6.4, 19.07], [2.35, 0.26, 19.49], [2.35, 3.65, 20.26], [0.78, 1.64, 20.63], [2.35, 7.36, 20.68], [0.78, 9.18, 21.07], [0.78, 5.83, 21.85], [2.35, 0.87, 22.27], [2.35, 4.34, 22.18], [2.35, 9.85, 22.53], [0.78, 3.21, 22.77], [2.35, 7.85, 23.18], [0.78, 1.19, 23.7], [0.78, 6.72, 23.63], [0.78, 10.32, 23.75], [2.35, 5.32, 24.26], [2.35, 2.07, 24.88], [0.78, 3.75, 25.02], [2.34, 4.32, 49.17], [2.34, 6.17, 47.62], [2.34, 4.32, 46.06], [0.78, 3.39, 43.03], [0.78, 5.23, 41.47], [0.78, 3.39, 39.91], [0.78, 5.24, 36.79], [2.35, 4.31, 35.24], [0.78, 5.24, 33.68], [2.35, 4.28, 30.6], [2.35, 6.14, 29.04], [2.35, 4.28, 27.53], [0.77, 7.1, 49.17], [0.77, 8.95, 47.62], [0.77, 7.1, 46.06], [2.35, 6.16, 43.03], [2.35, 8.01, 41.47], [2.35, 6.16, 39.91], [2.35, 8.01, 36.79], [0.78, 7.08, 35.24], [2.35, 8.01, 33.68], [0.78, 7.07, 30.58], [0.78, 8.91, 29.02], [0.78, 7.06, 27.46], [2.34, 9.88, 49.17], [2.34, 0.62, 47.62], [2.34, 9.88, 46.06], [0.78, 8.94, 43.03], [0.78, 10.78, 41.47], [0.78, 8.94, 39.91], [0.78, 10.79, 36.79], [2.35, 9.86, 35.24], [0.78, 10.79, 33.68], [2.35, 9.82, 30.58], [2.35, 0.57, 29.05], [2.35, 9.85, 27.45], [0.77, 1.55, 49.17], [0.77, 3.39, 47.62], [0.77, 1.55, 46.06], [2.35, 0.61, 43.03], [2.35, 2.46, 41.47], [2.35, 0.61, 39.91], [2.35, 2.46, 36.79], [0.78, 1.53, 35.24], [2.35, 2.46, 33.68], [0.78, 1.49, 30.61], [0.78, 3.32, 29.06], [0.78, 1.49, 27.48]], "largest_force_eV_per_A": 0.046}, "notes_on_the_results": {"warnings": ["CaSc₂O₄'s bare levels, and so the dipole, are those of its partly filled plane, and may be far from a real surface's. So may the line-up, where the crystals hardly bond."]}, "run_times": ["structure search with the learned potential PET-MAD and D3 (104 atoms): 157 s on 16 vCPUs (AMD EPYC).", "r²SCAN+rVV10 potentials and edges of a bulk crystal in our DFT code, 2 runs (3 to 28 atoms): 9 to 17 s each on 16 vCPUs (AMD EPYC, Intel Xeon).", "HSE06 band edges of a bulk crystal in our DFT code (28 atoms): 17 s on 60 vCPUs (AMD EPYC).", "HSE06 band edges of a bulk crystal in our DFT code (3 atoms): 17 s on 16 vCPUs (AMD EPYC).", "r²SCAN+rVV10 relaxation of a slab in our DFT code, 3 runs (48 to 104 atoms): 33 to 924 s each on 16 vCPUs (AMD EPYC, Intel Xeon).", "r²SCAN+rVV10 single point of a slab in our DFT code, 3 runs (48 to 104 atoms): 40 to 151 s each on 16 vCPUs (AMD EPYC, Intel Xeon)."]}